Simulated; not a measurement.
{"series": "Wet etching by HO₂⁻, keeping its O–O bond, with 3 further water molecules: Si–NHSiH₃, with NH₂ or F on the centre", "what_changes": "the number of F groups on the centre", "about": "These values are gathered from the members' own records, and the series may have further members that aren't given here. A pair of members is compared in the methods that have both. The methods disagree on it if two put it in opposite orders, each by more than any stated margin, and it's otherwise too close to tell if one is within that margin. Signs are counted likewise. A percentage is null where the mean size is within the margin. Agreement between methods doesn't show that they're right.", "quantities": [{"quantity": "the free-energy barrier at 25 °C, in kJ/mol, as the largest rise from the separate reactants, their complex or an intermediate", "methods_and_checks": ["Each cluster is a free molecule, whose name gives the bond that breaks after a dash, or as atoms 1 and 2 of its SMILES, and one step's rate isn't a film's etch rate. The functionals' values are def2-TZVPD single points by PySCF 2.15.1, in SMD water unless another continuum is named, on B3LYP-D4's structures, which a learned potential proposed, and with B3LYP-D4's vibrations. Any CCSD(T) is Psi4 1.11's DLPNO, with MP2's correction to the basis limit and ωB97M-V's solvation. The separate reactants are the cluster alone, and the etchant with its waters, each at 1 mol/L but for water, which is pure. Every method's barrier is along the path whose top is the lowest found by ωB97M-V, though it may start from a minimum beside that path, and every method's highest free energy is on that same path, which needn't be the lowest by the other methods. These calculations missed their check against measurements. ωB97M-V's barriers are 13 kJ/mol (17%) off on average for molecules in water, and order 49 of 53 clearly different pairs rightly, but its differences are about as far off as the measured ones are large. Against films' etch rates it's 27 kJ/mol (30%) off for Si, Ge and their compounds, and 44 (54%) too low for metals' oxides. It orders only 24 of 35 clear pairs of films rightly, and wrongly makes nitride faster than silica in dilute HF, and Ge slower than Si in H₂O₂."], "members": [{"member": "Si(NH₂)₃–NHSiH₃", "note": "Associative.", "ωB97M-V": 76.1, "PBE0-D3(BJ)": 68.5, "r²SCAN-D4": 59.8, "LC-ωPBE-D3(BJ)": 76.0, "ωB97M-V in C-PCM": 81.2}, {"member": "Si(NH₂)₂F–NHSiH₃", "note": "Associative.", "ωB97M-V": 49.4, "PBE0-D3(BJ)": 49.8, "r²SCAN-D4": 48.9, "LC-ωPBE-D3(BJ)": 57.6, "ωB97M-V in C-PCM": 51.3}, {"member": "Si(NH₂)F₂–NHSiH₃", "note": "Associative.", "ωB97M-V": 44.6, "PBE0-D3(BJ)": 46.1, "r²SCAN-D4": 39.1, "LC-ωPBE-D3(BJ)": 50.2, "CCSD(T)": 49.7, "ωB97M-V in C-PCM": 44.1}], "agreement": {"margin": 4.0, "all methods": {"on_each_member's_sign": {"agree": 3, "disagree": 0}, "on_each_pair's_order": {"agree": 2, "disagree": 0, "too_close_to_tell": 1}}, "PBE0-D3(BJ) against ωB97M-V": {"on_each_member's_sign": {"agree": 3, "disagree": 0}, "on_each_pair's_order": {"agree": 2, "disagree": 0, "too_close_to_tell": 1}, "mean_difference": -1.9, "mean_absolute_difference_as_percent_of_the_mean_size": 5.6, "mean_absolute_difference_in_changes_between_members_as_percent_of_their_mean_size": 28.9}, "r²SCAN-D4 against ωB97M-V": {"on_each_member's_sign": {"agree": 3, "disagree": 0}, "on_each_pair's_order": {"agree": 3, "disagree": 0}, "mean_difference": -7.43, "mean_absolute_difference_as_percent_of_the_mean_size": 13.1, "mean_absolute_difference_in_changes_between_members_as_percent_of_their_mean_size": 50.2}, "LC-ωPBE-D3(BJ) against ωB97M-V": {"on_each_member's_sign": {"agree": 3, "disagree": 0}, "on_each_pair's_order": {"agree": 3, "disagree": 0}, "mean_difference": 4.57, "mean_absolute_difference_as_percent_of_the_mean_size": 8.2, "mean_absolute_difference_in_changes_between_members_as_percent_of_their_mean_size": 26.3}, "ωB97M-V in C-PCM against ωB97M-V": {"on_each_member's_sign": {"agree": 3, "disagree": 0}, "on_each_pair's_order": {"agree": 3, "disagree": 0}, "mean_difference": 2.17, "mean_absolute_difference_as_percent_of_the_mean_size": 4.4, "mean_absolute_difference_in_changes_between_members_as_percent_of_their_mean_size": 17.8}}}, {"quantity": "the path's highest free energy above the separate reactants at 25 °C, in kJ/mol", "methods_and_checks": ["Each cluster is a free molecule, whose name gives the bond that breaks after a dash, or as atoms 1 and 2 of its SMILES, and one step's rate isn't a film's etch rate. The functionals' values are def2-TZVPD single points by PySCF 2.15.1, in SMD water unless another continuum is named, on B3LYP-D4's structures, which a learned potential proposed, and with B3LYP-D4's vibrations. Any CCSD(T) is Psi4 1.11's DLPNO, with MP2's correction to the basis limit and ωB97M-V's solvation. The separate reactants are the cluster alone, and the etchant with its waters, each at 1 mol/L but for water, which is pure. Every method's barrier is along the path whose top is the lowest found by ωB97M-V, though it may start from a minimum beside that path, and every method's highest free energy is on that same path, which needn't be the lowest by the other methods. These calculations missed their check against measurements. ωB97M-V's barriers are 13 kJ/mol (17%) off on average for molecules in water, and order 49 of 53 clearly different pairs rightly, but its differences are about as far off as the measured ones are large. Against films' etch rates it's 27 kJ/mol (30%) off for Si, Ge and their compounds, and 44 (54%) too low for metals' oxides. It orders only 24 of 35 clear pairs of films rightly, and wrongly makes nitride faster than silica in dilute HF, and Ge slower than Si in H₂O₂."], "members": [{"member": "Si(NH₂)₃–NHSiH₃", "ωB97M-V": 76.1, "PBE0-D3(BJ)": 68.5, "r²SCAN-D4": 59.8, "LC-ωPBE-D3(BJ)": 76.0, "ωB97M-V in C-PCM": 81.2}, {"member": "Si(NH₂)₂F–NHSiH₃", "ωB97M-V": 49.4, "PBE0-D3(BJ)": 49.8, "r²SCAN-D4": 42.3, "LC-ωPBE-D3(BJ)": 57.6, "ωB97M-V in C-PCM": 51.2}, {"member": "Si(NH₂)F₂–NHSiH₃", "ωB97M-V": 44.6, "PBE0-D3(BJ)": 46.1, "r²SCAN-D4": 39.1, "LC-ωPBE-D3(BJ)": 50.2, "CCSD(T)": 49.7, "ωB97M-V in C-PCM": 44.1}], "agreement": {"margin": 4.0, "all methods": {"on_each_member's_sign": {"agree": 3, "disagree": 0}, "on_each_pair's_order": {"agree": 2, "disagree": 0, "too_close_to_tell": 1}}, "PBE0-D3(BJ) against ωB97M-V": {"on_each_member's_sign": {"agree": 3, "disagree": 0}, "on_each_pair's_order": {"agree": 2, "disagree": 0, "too_close_to_tell": 1}, "mean_difference": -1.9, "mean_absolute_difference_as_percent_of_the_mean_size": 5.6, "mean_absolute_difference_in_changes_between_members_as_percent_of_their_mean_size": 28.9}, "r²SCAN-D4 against ωB97M-V": {"on_each_member's_sign": {"agree": 3, "disagree": 0}, "on_each_pair's_order": {"agree": 2, "disagree": 0, "too_close_to_tell": 1}, "mean_difference": -9.63, "mean_absolute_difference_as_percent_of_the_mean_size": 17.0, "mean_absolute_difference_in_changes_between_members_as_percent_of_their_mean_size": 34.3}, "LC-ωPBE-D3(BJ) against ωB97M-V": {"on_each_member's_sign": {"agree": 3, "disagree": 0}, "on_each_pair's_order": {"agree": 3, "disagree": 0}, "mean_difference": 4.57, "mean_absolute_difference_as_percent_of_the_mean_size": 8.2, "mean_absolute_difference_in_changes_between_members_as_percent_of_their_mean_size": 26.3}, "ωB97M-V in C-PCM against ωB97M-V": {"on_each_member's_sign": {"agree": 3, "disagree": 0}, "on_each_pair's_order": {"agree": 3, "disagree": 0}, "mean_difference": 2.13, "mean_absolute_difference_as_percent_of_the_mean_size": 4.4, "mean_absolute_difference_in_changes_between_members_as_percent_of_their_mean_size": 17.8}}}]}